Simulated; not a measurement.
{"series": "Wet etching by H₃O⁺ (hydrolysis), with 3 further water molecules: Si(OH)–NHSiH₃, with OH or NHSiH₃ on the centre", "what_changes": "the number of NHSiH₃ groups on the centre", "about": "These values are gathered from the members' own records, and the series may have further members that aren't given here. A pair of members is compared in the methods that have both. The methods disagree on it if two put it in opposite orders, each by more than any stated margin, and it's otherwise too close to tell if one is within that margin. Signs are counted likewise. A percentage is null where the mean size is within the margin. Agreement between methods doesn't show that they're right.", "quantities": [{"quantity": "the free-energy barrier at 25 °C, in kJ/mol, as the largest rise from the separate reactants, their complex or an intermediate", "methods_and_checks": ["Each cluster is a free molecule, whose name gives the bond that breaks after a dash, or as atoms 1 and 2 of its SMILES, and one step's rate isn't a film's etch rate. The functionals' values are def2-TZVPD single points by PySCF 2.15.1, in SMD water unless another continuum is named, on B3LYP-D4's structures, which a learned potential proposed, and with B3LYP-D4's vibrations. Any CCSD(T) is Psi4 1.11's DLPNO, with MP2's correction to the basis limit and ωB97M-V's solvation. The separate reactants are the cluster alone, and the etchant with its waters, each at 1 mol/L but for water, which is pure. Every method's barrier is along the path whose top is the lowest found by ωB97M-V, though it may start from a minimum beside that path, and every method's highest free energy is on that same path, which needn't be the lowest by the other methods. These calculations missed their check against measurements. ωB97M-V's barriers are 13 kJ/mol (17%) off on average for molecules in water, and order 49 of 53 clearly different pairs rightly, but its differences are about as far off as the measured ones are large. Against films' etch rates it's 27 kJ/mol (30%) off for Si, Ge and their compounds, and 44 (54%) too low for metals' oxides. It orders only 24 of 35 clear pairs of films rightly, and wrongly makes nitride faster than silica in dilute HF, and Ge slower than Si in H₂O₂.", "Water's own path also runs in such a bath, so a barrier above water's doesn't mean that this etchant slows the step."], "members": [{"member": "Si(OH)₃–NHSiH₃", "note": "Associative.", "ωB97M-V": 42.5, "PBE0-D3(BJ)": 43.1, "r²SCAN-D4": 37.5, "LC-ωPBE-D3(BJ)": 47.5, "CCSD(T)": 48.2, "ωB97M-V in C-PCM": 43.0}, {"member": "Si(NHSiH₃)(OH)₂–NHSiH₃", "note": "Associative.", "ωB97M-V": 46.5, "PBE0-D3(BJ)": 48.6, "r²SCAN-D4": 45.4, "LC-ωPBE-D3(BJ)": 48.2, "ωB97M-V in C-PCM": 47.9}, {"member": "Si(NHSiH₃)₂(OH)–NHSiH₃", "note": "Associative.", "ωB97M-V": 47.3, "PBE0-D3(BJ)": 54.7, "r²SCAN-D4": 52.3, "LC-ωPBE-D3(BJ)": 53.3, "CCSD(T)": 49.5, "ωB97M-V in C-PCM": 42.9}], "agreement": {"margin": 4.0, "all methods": {"on_each_member's_sign": {"agree": 3, "disagree": 0}, "on_each_pair's_order": {"agree": 0, "disagree": 1, "too_close_to_tell": 2}}, "PBE0-D3(BJ) against ωB97M-V": {"on_each_member's_sign": {"agree": 3, "disagree": 0}, "on_each_pair's_order": {"agree": 1, "disagree": 0, "too_close_to_tell": 2}, "mean_difference": 3.37, "mean_absolute_difference_as_percent_of_the_mean_size": 7.4, "mean_absolute_difference_in_changes_between_members_as_percent_of_their_mean_size": null}, "r²SCAN-D4 against ωB97M-V": {"on_each_member's_sign": {"agree": 3, "disagree": 0}, "on_each_pair's_order": {"agree": 1, "disagree": 0, "too_close_to_tell": 2}, "mean_difference": -0.367, "mean_absolute_difference_as_percent_of_the_mean_size": 8.1, "mean_absolute_difference_in_changes_between_members_as_percent_of_their_mean_size": null}, "LC-ωPBE-D3(BJ) against ωB97M-V": {"on_each_member's_sign": {"agree": 3, "disagree": 0}, "on_each_pair's_order": {"agree": 1, "disagree": 0, "too_close_to_tell": 2}, "mean_difference": 4.23, "mean_absolute_difference_as_percent_of_the_mean_size": 9.3, "mean_absolute_difference_in_changes_between_members_as_percent_of_their_mean_size": null}, "ωB97M-V in C-PCM against ωB97M-V": {"on_each_member's_sign": {"agree": 3, "disagree": 0}, "on_each_pair's_order": {"agree": 0, "disagree": 0, "too_close_to_tell": 3}, "mean_difference": -0.833, "mean_absolute_difference_as_percent_of_the_mean_size": 4.6, "mean_absolute_difference_in_changes_between_members_as_percent_of_their_mean_size": null}, "CCSD(T) against ωB97M-V": {"on_each_member's_sign": {"agree": 2, "disagree": 0}, "on_each_pair's_order": {"agree": 0, "disagree": 0, "too_close_to_tell": 1}, "mean_difference": 3.95, "mean_absolute_difference_as_percent_of_the_mean_size": 8.8, "mean_absolute_difference_in_changes_between_members_as_percent_of_their_mean_size": 72.9}}}, {"quantity": "the path's highest free energy above the separate reactants at 25 °C, in kJ/mol", "methods_and_checks": ["Each cluster is a free molecule, whose name gives the bond that breaks after a dash, or as atoms 1 and 2 of its SMILES, and one step's rate isn't a film's etch rate. The functionals' values are def2-TZVPD single points by PySCF 2.15.1, in SMD water unless another continuum is named, on B3LYP-D4's structures, which a learned potential proposed, and with B3LYP-D4's vibrations. Any CCSD(T) is Psi4 1.11's DLPNO, with MP2's correction to the basis limit and ωB97M-V's solvation. The separate reactants are the cluster alone, and the etchant with its waters, each at 1 mol/L but for water, which is pure. Every method's barrier is along the path whose top is the lowest found by ωB97M-V, though it may start from a minimum beside that path, and every method's highest free energy is on that same path, which needn't be the lowest by the other methods. These calculations missed their check against measurements. ωB97M-V's barriers are 13 kJ/mol (17%) off on average for molecules in water, and order 49 of 53 clearly different pairs rightly, but its differences are about as far off as the measured ones are large. Against films' etch rates it's 27 kJ/mol (30%) off for Si, Ge and their compounds, and 44 (54%) too low for metals' oxides. It orders only 24 of 35 clear pairs of films rightly, and wrongly makes nitride faster than silica in dilute HF, and Ge slower than Si in H₂O₂.", "Water's own path also runs in such a bath, so a barrier above water's doesn't mean that this etchant slows the step."], "members": [{"member": "Si(OH)₃–NHSiH₃", "ωB97M-V": 42.5, "PBE0-D3(BJ)": 43.1, "r²SCAN-D4": 37.5, "LC-ωPBE-D3(BJ)": 47.5, "CCSD(T)": 48.2, "ωB97M-V in C-PCM": 43.0}, {"member": "Si(NHSiH₃)(OH)₂–NHSiH₃", "ωB97M-V": 46.5, "PBE0-D3(BJ)": 48.6, "r²SCAN-D4": 45.4, "LC-ωPBE-D3(BJ)": 48.2, "ωB97M-V in C-PCM": 47.9}, {"member": "Si(NHSiH₃)₂(OH)–NHSiH₃", "ωB97M-V": 47.3, "PBE0-D3(BJ)": 54.7, "r²SCAN-D4": 52.3, "LC-ωPBE-D3(BJ)": 53.3, "CCSD(T)": 49.5, "ωB97M-V in C-PCM": 42.9}], "agreement": {"margin": 4.0, "all methods": {"on_each_member's_sign": {"agree": 3, "disagree": 0}, "on_each_pair's_order": {"agree": 0, "disagree": 1, "too_close_to_tell": 2}}, "PBE0-D3(BJ) against ωB97M-V": {"on_each_member's_sign": {"agree": 3, "disagree": 0}, "on_each_pair's_order": {"agree": 1, "disagree": 0, "too_close_to_tell": 2}, "mean_difference": 3.37, "mean_absolute_difference_as_percent_of_the_mean_size": 7.4, "mean_absolute_difference_in_changes_between_members_as_percent_of_their_mean_size": null}, "r²SCAN-D4 against ωB97M-V": {"on_each_member's_sign": {"agree": 3, "disagree": 0}, "on_each_pair's_order": {"agree": 1, "disagree": 0, "too_close_to_tell": 2}, "mean_difference": -0.367, "mean_absolute_difference_as_percent_of_the_mean_size": 8.1, "mean_absolute_difference_in_changes_between_members_as_percent_of_their_mean_size": null}, "LC-ωPBE-D3(BJ) against ωB97M-V": {"on_each_member's_sign": {"agree": 3, "disagree": 0}, "on_each_pair's_order": {"agree": 1, "disagree": 0, "too_close_to_tell": 2}, "mean_difference": 4.23, "mean_absolute_difference_as_percent_of_the_mean_size": 9.3, "mean_absolute_difference_in_changes_between_members_as_percent_of_their_mean_size": null}, "ωB97M-V in C-PCM against ωB97M-V": {"on_each_member's_sign": {"agree": 3, "disagree": 0}, "on_each_pair's_order": {"agree": 0, "disagree": 0, "too_close_to_tell": 3}, "mean_difference": -0.833, "mean_absolute_difference_as_percent_of_the_mean_size": 4.6, "mean_absolute_difference_in_changes_between_members_as_percent_of_their_mean_size": null}, "CCSD(T) against ωB97M-V": {"on_each_member's_sign": {"agree": 2, "disagree": 0}, "on_each_pair's_order": {"agree": 0, "disagree": 0, "too_close_to_tell": 1}, "mean_difference": 3.95, "mean_absolute_difference_as_percent_of_the_mean_size": 8.8, "mean_absolute_difference_in_changes_between_members_as_percent_of_their_mean_size": 72.9}}}]}